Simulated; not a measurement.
{"formula": "Eu4Mg3H14", "space_group": "P-62m", "property": "Bader charges", "method": {"name": "r²SCAN, with Bader's analysis of the density", "program": "our DFT code", "known_error": "In our tests on over 100 crystals, our DFT code's and VASP's mean charges of an element differed by 0.01 e in the median, and by about 0.3 e at most, in perchlorates, where our DFT code's match a calculation with all the electrons."}, "notes": ["Sites are numbered by element in the order of the structure's list, and are given only where an element's atoms differ by 0.05 e or more.", "A Bader charge is not an oxidation state: in a salt it's usually smaller, and in an alloy it also counts how the atoms share the space.", "Our own script averages the atoms' charges, and gives any maximum of the density on a bond between two like atoms of a non-metal or metalloid to those atoms.", "The remaining notes are on the crystal's structure and ground state.", "r²SCAN can make the volume of a compound of divalent Eu 5% too small.", "r²SCAN puts europium's filled 4f states too high, so the real gap may be much wider than r²SCAN's.", "r²SCAN can choose the wrong magnetic order, or give one to a crystal that really has none."], "structure": {"cell": {"a": 6.406, "c": 7.007}, "sites": [["Eu", "2c", "1/3", "2/3", 0], ["Eu", "2e", 0, 0, 0.2379], ["Mg", "3g", 0.4564, 0, 0.5], ["H", "2d", "1/3", "2/3", 0.5], ["H", "3f", 0.7354, 0, 0], ["H", "3g", 0.7659, 0, 0.5], ["H", "6i", 0.3884, 0, 0.2306]], "relaxed_in": "r²SCAN", "starting_structure": "a guess, made by putting other elements into another crystal's structure, and relaxing or resizing it with learned potentials"}, "values": {"mean_charges_e": {"Eu": 1.44, "Mg": 1.67, "H": -0.77}, "charges_of_unlike_sites_e": {"H1": -0.89, "H2": -0.69, "H3": -0.79, "H4": -0.76}, "mean_basin_volumes_Å3": {"Eu": 19.6, "Mg": 5.8, "H": 10.9}}, "ground_state": {"method": "r²SCAN", "program": "our DFT code", "energy_above_hull_meV_per_atom": 3, "magnetic_order": "ferromagnetic"}, "run_times": {"this_property": ["Our DFT code, r²SCAN single point with Bader charges (21 atoms, 6×6×6 k-mesh, spin-polarised): 37 s on 16 vCPUs (Intel Xeon)."]}}